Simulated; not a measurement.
{"material": "Fm-3m Co(111) on Fm-3m Rb₂Se(111)", "family": "metals on semiconductors and insulators", "design": {"substrate": "Rb2Se", "film": "Co Fm-3m", "fit": 1}, "method": "One abrupt interface between two stoichiometric slabs in vacuum, at 0 K, with the film strained to the substrate. Indices are on the axes of each space group's standard setting. Each crystal was relaxed beforehand in r²SCAN+rVV10 in VASP. The learned potential PET-MAD ranked its faces and endings, and with D3 chose the arrangement, and but for magnetic metals and some other magnets set the film's thinning and inner displacements and each slab's far face, which DFT holds as they are. r²SCAN+rVV10 in our DFT code (PAW, 480 eV, dipole correction) relaxed up to 6 Å on each side of the interface, and the same atoms of each slab alone, for up to three pairs of endings. The values are those of the pair with the highest work of separation less the cost of its two cuts, which is the potential's less what the bare slabs gain in DFT. Band edges are those of the unstrained bulk crystals in HSE06, plus any spin–orbit shift from r²SCAN in VASP, lined up by the atoms' potentials in each slab's middle, and followed to the interface along any field there.", "check_against_measurements": {"summary": "The barriers were compared with published measurements on 249 pairs, whatever face was measured and with a pair's two barriers related by its measured gap, and were 0.45 eV off for electrons and 0.53 for holes (root mean square), with the largest misses on wide gaps. Their differences between two substrates under one metal beat predicting none, though for electrons only narrowly without the gaps of over 5 eV, but those between two metals on one substrate didn't: they were 0.44 eV off against 0.38, though 70% of those measured at 0.2 eV or more had the right sign. The works were compared with those of 62 pairs, mostly from liquid drops on ceramics or glass and then raised by 28% (the median by which the solid metals' calculated surface energies exceed their liquids' measured surface tensions), and were 0.76 J/m² too high on average, most of all on nitrides, SiC and diamond, and their differences were worse than predicting none (1.04 against 0.54 J/m²). The dipole is unchecked. Where two metals' barriers were calculated to differ by 0.65 eV or more, the measured difference was typically a third of that, so a ranking of metals is the calculation's, and may not hold in real contacts. The 25 electron barriers that were calculated at 0.6 eV or less, with 1.5 eV or more for holes, were 0.5 eV too low on average. About a fifth of the library was added after this comparison: most of its magnets, ordered alloys and semimetals, every crystal of over 24 atoms, and those with Pr, Nd or a noble gas. Eleven electron barriers with those metals, seven of them Cr's, were then 0.77 eV off, or 0.43 without Cr on BN, which was 2.2 eV too low. Three more were stopped unfinished.", "properties": {"electron barrier": {"bar": "missed, with an error in a change of substrate of 0.63 eV, against a bar of 0.40 and 1.31 for predicting no change", "least_change_taken_as_resolved": "0.65 eV"}, "hole barrier": {"bar": "missed, with an error in a change of substrate of 0.80 eV, against a bar of 0.40 and 1.71 for predicting no change", "least_change_taken_as_resolved": "0.8 eV"}}, "failed": {"a barrier's change between two metals on one substrate": "an error of 0.44 eV, against a bar of 0.40 and 0.38 for predicting no change", "work of separation": "an error in a change of 1.04 J/m², against a bar of 0.45 and 0.54 for predicting no change"}}, "known_limit": "Against measurements of liquid metals on crystals with a gap, this method's works of separation did worse than predicting no change. They are those of ideal, clean faces, and can be many times the measured ones, above all on diamond, SiC and nitrides. Our DFT code often warns that a k-mesh, which is shifted off Γ, lacks the crystal's symmetry. For 107 bulk crystals with that warning, the HSE06 gaps were within 0.1 eV of VASP's. Its effect on the slabs is untested.", "warnings": ["Nothing tests how far the two crystals would react in time, or whether this interface could be grown. Other faces, endings or oxygen contents can give very different values."], "substrate": {"formula": "Rb2Se", "space_group": "Fm-3m", "lattice_lengths_A": [7.993, 7.993, 7.993], "face": "(111)", "cells_in_the_ending": 1, "outer_planes_before_relaxing": "Rb, Se at 1.2 Å, Rb at 2.3 Å", "on_the_relaxed_bare_face": "each element's outermost atom lies at a depth of 0.0 Å for Rb and 1.2 Å for Se", "hse06_gap_eV": 2.63, "r2scan_rvv10_gap_without_spin_orbit_coupling_eV": 2.12, "spin_orbit_coupling_included": true, "bare_ionisation_energy_eV": 3.4, "bare_electron_affinity_eV": 0.77}, "film": {"formula": "Co", "space_group": "Fm-3m", "lattice_lengths_A": [3.502, 3.502, 3.502], "face": "(111)", "cells_in_the_ending": 1, "outer_planes_before_relaxing": "Co, Co at 2.0 Å", "note": "The lattice lengths are the unstrained crystal's, and the bare levels the strained film's.", "bare_work_function_eV": 5.26}, "fit": "16 cells of Co(111) on 3 of Rb₂Se(111), with [1-10] along [1-21], in 83.0 Å² and 132 atoms; the film is strained by −1.2% and −1.2% in the plane and +1.3% along its normal", "values": {"electron_barrier_eV": 2.17, "hole_barrier_eV": 0.46, "work_of_separation_J_per_m2": 0.41, "shortest_distance_across_A": 3.28, "interface_dipole_eV": 2.32}, "standard_errors": {}, "definitions": {"electron_barrier_eV": "The substrate's conduction edge less the Fermi level.", "hole_barrier_eV": "The Fermi level less the substrate's valence edge.", "work_of_separation_J_per_m2": "The energy to part the interface into two relaxed slabs, with the film still strained.", "shortest_distance_across_A": "The shortest distance between an atom of the substrate and one of the film.", "interface_dipole_eV": "How far joining raises the film's levels against the substrate's, from where a common vacuum level puts them."}, "search": ["the learned potential PET-MAD, with D3's dispersion, relaxed 32 placings, and has a work of separation of 0.51 J/m² for this one", "Rb₂Se ends, before relaxing and in one cell of its face, in Rb, Se at 1.2 Å, Rb at 2.3 Å", "the potential has no spin, and was given Ni in place of Co", "in the search, ferromagnetic Co kept its bulk's structure throughout"], "other_endings": [], "bonding": "shortest distance across 3.28 Å (Co–Rb, the film's atom first); contacts within 1.17 times their covalent radii and 0.7 Å of both atoms' shortest: Co–Rb 14.5 per nm² at 3.28–3.84 Å", "structure": {"cell_A": [[0.0, 9.789, 0.0], [-8.478, -4.894, 0.0], [0.0, 0.0, 43.2]], "symbols": "Rb Se Rb Rb Se Rb Rb Se Rb Rb Se Rb Rb Se Rb Rb Se Rb Rb Se Rb Rb Se Rb Rb Se Rb Rb Se Rb Rb Se Rb Rb Se Rb Co Co Co Co Co Co Co Co Co Co Co Co Co Co Co Co Co Co Co Co Co Co Co Co Co Co Co Co Co Co Co Co Co Co Co Co Co Co Co Co Co Co Co Co Co Co Co Co Co Co Co Co Co Co Co Co Co Co Co Co Co Co Co Co Co Co Co Co Co Co Co Co Co Co Co Co Co Co Co Co Co Co Co Co Co Co Co Co Co Co Co Co Co Co Co Co", "substrate_atoms": 36, "positions_from_the_learned_potential_A": [[-5.65, 3.27, 6.89], [-5.65, 0.01, 8.06], [-2.82, 1.64, 9.27], [-5.65, 0.0, 11.57], [-2.83, 1.63, 12.72], [-5.65, 3.26, 13.87], [-2.83, 1.63, 16.18], [-5.65, 3.26, 17.33], [-5.65, 0.0, 18.49], [-5.63, 3.25, 20.91], [-5.63, -0.02, 21.87], [-2.8, 1.61, 23.02], [-0.0, 3.27, 6.89], [-0.0, 0.01, 8.06], [-5.65, -3.26, 9.27], [0.0, 0.0, 11.57], [-5.65, 6.53, 12.72], [-8.48, -1.63, 13.87], [-5.65, 6.53, 16.18], [0.0, 3.26, 17.33], [0.0, 0.0, 18.49], [-8.45, -1.66, 20.86], [-8.45, 4.88, 21.87], [-5.61, 6.51, 23.03], [-2.83, -1.62, 6.89], [-2.83, 4.9, 8.06], [-8.48, 1.64, 9.27], [-2.83, 4.89, 11.57], [0.0, 6.53, 12.72], [-2.83, -1.63, 13.87], [0.0, 6.53, 16.18], [-2.83, -1.63, 17.33], [-2.83, 4.89, 18.49], [-2.8, 8.14, 20.87], [-2.8, 4.88, 21.85], [-8.45, 1.59, 23.02], [-4.17, 0.77, 36.31], [-4.87, 2.0, 34.26], [-5.58, 0.77, 32.21], [-4.17, 0.77, 30.16], [-4.87, 2.0, 28.11], [-5.58, 0.77, 26.07], [-4.17, 3.22, 36.31], [-4.87, 4.44, 34.26], [-5.58, 3.22, 32.21], [-4.17, 3.22, 30.16], [-4.87, 4.44, 28.11], [-5.58, 3.22, 26.07], [-4.17, 5.67, 36.31], [-4.87, 6.89, 34.26], [-5.58, 5.67, 32.21], [-4.17, 5.67, 30.16], [-4.87, 6.89, 28.11], [-5.58, 5.67, 26.07], [-4.17, -1.67, 36.31], [-4.87, -0.45, 34.26], [-5.58, -1.67, 32.21], [-4.17, -1.67, 30.16], [-4.87, -0.45, 28.11], [-5.58, -1.67, 26.07], [-2.05, 2.0, 36.31], [-2.75, 3.22, 34.26], [-3.46, 2.0, 32.21], [-2.05, 2.0, 30.16], [-2.75, 3.22, 28.11], [-3.46, 2.0, 26.07], [-2.05, 4.44, 36.31], [-2.75, 5.67, 34.26], [-3.46, 4.44, 32.21], [-2.05, 4.44, 30.16], [-2.75, 5.67, 28.11], [-3.46, 4.44, 26.07], [-2.05, 6.89, 36.31], [-2.75, 8.12, 34.26], [-3.46, 6.89, 32.21], [-2.05, 6.89, 30.16], [-2.75, 8.12, 28.11], [-3.46, 6.89, 26.07], [-2.05, -0.45, 36.31], [-2.75, 0.77, 34.26], [-3.46, -0.45, 32.21], [-2.05, -0.45, 30.16], [-2.75, 0.77, 28.11], [-3.46, -0.45, 26.07], [-8.4, -1.67, 36.31], [-0.63, 4.44, 34.26], [-1.34, 3.22, 32.21], [-8.4, -1.67, 30.16], [-0.63, 4.44, 28.11], [-1.34, 3.22, 26.07], [-8.4, 0.77, 36.31], [-0.63, 6.89, 34.26], [-1.34, 5.67, 32.21], [-8.4, 0.77, 30.16], [-0.63, 6.89, 28.11], [-1.34, 5.67, 26.07], [-8.4, 3.22, 36.31], [-0.63, 9.34, 34.26], [-1.34, 8.12, 32.21], [-8.4, 3.22, 30.16], [-0.63, 9.34, 28.11], [-1.34, 8.12, 26.07], [-8.4, -4.12, 36.31], [-0.63, 2.0, 34.26], [-1.34, 0.77, 32.21], [-8.4, -4.12, 30.16], [-0.63, 2.0, 28.11], [-1.34, 0.77, 26.07], [-6.28, -0.45, 36.31], [-6.99, 0.77, 34.26], [-7.7, -0.45, 32.21], [-6.28, -0.45, 30.16], [-6.99, 0.77, 28.11], [-7.7, -0.45, 26.07], [-6.28, 2.0, 36.31], [-6.99, 3.22, 34.26], [-7.7, 2.0, 32.21], [-6.28, 2.0, 30.16], [-6.99, 3.22, 28.11], [-7.7, 2.0, 26.07], [-6.28, 4.44, 36.31], [-6.99, 5.67, 34.26], [-7.7, 4.44, 32.21], [-6.28, 4.44, 30.16], [-6.99, 5.67, 28.11], [-7.7, 4.44, 26.07], [-6.28, -2.9, 36.31], [-6.99, -1.67, 34.26], [-7.7, -2.9, 32.21], [-6.28, -2.9, 30.16], [-6.99, -1.67, 28.11], [-7.7, -2.9, 26.07]], "relaxed_positions_A": [[-5.65, 3.27, 6.89], [-5.65, 0.01, 8.06], [-2.82, 1.64, 9.27], [-5.65, 0.0, 11.57], [-2.83, 1.63, 12.72], [-5.65, 3.26, 13.87], [-2.83, 1.63, 16.18], [-5.65, 3.26, 17.33], [-5.65, 0.0, 18.49], [-5.63, 3.25, 20.86], [-5.63, -0.02, 21.91], [-2.81, 1.62, 22.97], [-0.0, 3.27, 6.89], [-0.0, 0.01, 8.06], [-5.65, -3.26, 9.27], [0.0, 0.0, 11.57], [-5.65, 6.53, 12.72], [-8.48, -1.63, 13.87], [-5.65, 6.53, 16.18], [0.0, 3.26, 17.33], [0.0, 0.0, 18.49], [-8.45, -1.65, 20.84], [-8.45, 4.88, 21.92], [-5.62, 6.5, 22.97], [-2.83, -1.62, 6.89], [-2.83, 4.9, 8.06], [-8.48, 1.64, 9.27], [-2.83, 4.89, 11.57], [0.0, 6.53, 12.72], [-2.83, -1.63, 13.87], [0.0, 6.53, 16.18], [-2.83, -1.63, 17.33], [-2.83, 4.89, 18.49], [-2.8, 8.14, 20.84], [-2.8, 4.88, 21.91], [-8.45, 1.61, 22.97], [-4.16, 0.78, 36.25], [-4.87, 2.01, 34.21], [-5.57, 0.78, 32.16], [-4.16, 0.78, 30.14], [-4.88, 1.99, 28.09], [-5.58, 0.77, 26.08], [-4.16, 3.23, 36.25], [-4.87, 4.45, 34.21], [-5.57, 3.23, 32.16], [-4.16, 3.22, 30.13], [-4.86, 4.44, 28.08], [-5.58, 3.22, 26.11], [-4.16, 5.68, 36.25], [-4.87, 6.9, 34.21], [-5.57, 5.68, 32.16], [-4.16, 5.67, 30.14], [-4.87, 6.9, 28.1], [-5.58, 5.66, 26.16], [-4.16, -1.67, 36.25], [-4.87, -0.44, 34.21], [-5.57, -1.67, 32.16], [-4.16, -1.67, 30.14], [-4.87, -0.45, 28.08], [-5.58, -1.68, 26.13], [-2.04, 2.01, 36.25], [-2.75, 3.23, 34.21], [-3.45, 2.01, 32.16], [-2.04, 2.0, 30.14], [-2.75, 3.23, 28.09], [-3.46, 1.99, 26.17], [-2.04, 4.45, 36.25], [-2.75, 5.68, 34.21], [-3.45, 4.45, 32.16], [-2.04, 4.45, 30.14], [-2.76, 5.66, 28.08], [-3.46, 4.44, 26.08], [-2.04, 6.9, 36.25], [-2.75, 8.12, 34.21], [-3.45, 6.9, 32.16], [-2.05, 6.9, 30.14], [-2.75, 8.11, 28.08], [-3.46, 6.89, 26.12], [-2.04, -0.44, 36.25], [-2.75, 0.78, 34.21], [-3.45, -0.44, 32.16], [-2.04, -0.45, 30.14], [-2.75, 0.77, 28.1], [-3.46, -0.45, 26.12], [-8.4, -1.67, 36.25], [-0.63, 4.45, 34.21], [-1.33, 3.23, 32.16], [-8.4, -1.67, 30.14], [-0.63, 4.44, 28.09], [-1.34, 3.22, 26.12], [-8.4, 0.78, 36.25], [-0.63, 6.9, 34.21], [-1.33, 5.68, 32.16], [-8.4, 0.78, 30.14], [-0.64, 6.89, 28.1], [-1.34, 5.66, 26.13], [-8.4, 3.23, 36.25], [-0.63, 9.35, 34.21], [-1.33, 8.12, 32.16], [-8.4, 3.23, 30.14], [-0.63, 9.34, 28.08], [-1.34, 8.11, 26.13], [-8.4, -4.11, 36.25], [-0.63, 2.01, 34.21], [-1.33, 0.78, 32.16], [-8.4, -4.12, 30.14], [-0.64, 2.0, 28.09], [-1.34, 0.77, 26.13], [-6.28, -0.44, 36.25], [-6.99, 0.78, 34.21], [-7.69, -0.44, 32.16], [-6.28, -0.45, 30.14], [-6.99, 0.77, 28.09], [-7.7, -0.46, 26.12], [-6.28, 2.01, 36.25], [-6.99, 3.23, 34.21], [-7.69, 2.01, 32.16], [-6.28, 2.0, 30.13], [-6.99, 3.23, 28.08], [-7.7, 1.99, 26.16], [-6.28, 4.45, 36.25], [-6.99, 5.68, 34.21], [-7.69, 4.45, 32.16], [-6.28, 4.45, 30.13], [-7.0, 5.66, 28.09], [-7.7, 4.44, 26.08], [-6.28, -2.89, 36.25], [-6.99, -1.67, 34.21], [-7.69, -2.89, 32.16], [-6.28, -2.89, 30.14], [-6.99, -1.68, 28.09], [-7.7, -2.9, 26.13]], "largest_force_eV_per_A": 0.022}, "run_times": ["structure search with the learned potential PET-MAD and D3 (132 atoms): 96 s on 16 vCPUs (AMD EPYC).", "r²SCAN+rVV10 potentials and edges of a bulk crystal in our DFT code (3 atoms): 5 s on 16 vCPUs (AMD EPYC).", "HSE06 band edges of a bulk crystal in our DFT code (3 atoms): 5 s on 16 vCPUs (AMD EPYC).", "r²SCAN+rVV10 relaxation of a slab in our DFT code, 3 runs (36 to 132 atoms): 48 to 1,007 s each on 16 vCPUs (AMD EPYC, Intel Xeon).", "r²SCAN+rVV10 single point of a slab in our DFT code (132 atoms): 721 s on 60 vCPUs (Intel Xeon).", "r²SCAN+rVV10 single point of a slab in our DFT code, 2 runs (36 to 96 atoms): 53 to 282 s each on 16 vCPUs (AMD EPYC, Intel Xeon)."]}